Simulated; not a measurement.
{"reaction": "W(CH3)4(NH2)2 + NH3 → W(CH3)3(NH2)3 + CH4", "what": "Protolysis in the gas: the NH2 of NH3 takes the place of CH3 on W, and that leaves with its H.", "about": "One reaction of two uncharged molecules in the gas. The first is a precursor for atomic layer or chemical vapour deposition, a fragment of one or the product of its earlier exchanges, and the other a co-reactant, etchant, by-product or radical that it may meet. Such reactions run where doses overlap, and are only analogues of those on a surface. The reaction was listed by rule, so the same pair may react faster in another way, and its molecules may never have been made. Each is taken as a monomer, though some, such as BH3 and many of Al's, dimerise. Formulas show which atoms are joined, and no multiple bonds.", "method": {"program": "PySCF 2.15.1, in Gaussian basis sets with density fitting. Elements beyond Kr have scalar-relativistic core potentials, and lighter ones no relativity.", "search": "The learned potential OrbMol-v2 searched each molecule's shapes, conformers and spins. It sought the path from random guesses with the bonds half made, and by drawing the free molecules together, and followed each saddle down on both sides. Isomers of one complex are taken to interconvert freely.", "structures": "The lowest few forms of each molecule and the lowest path's saddles were relaxed in ωB97X-D3(BJ), in def2-TZVP with def2-SVP on C and H. So were that path's intermediates, and the reactants' complex and the deepest one where the potential binds them by over 34 kJ/mol, in one whole spin. That functional also gave the harmonic vibrations (by finite differences), the dipoles, the Mayer bond orders and the Hirshfeld charges, whose free atoms are spherical, spin-restricted Hartree–Fock ones.", "energies": "Single points on those structures in def2-TZVPD, with no counterpoise correction. ωB97M-V is the main method, and each molecule has the spin that is lowest in it. Open shells are unrestricted, and so is a singlet saddle, pair's complex or molecule with a partly filled d shell, where ωB97X-D3(BJ) finds that lower. Those states were tested for stability only in that functional, from which the others start. The d⁰ molecules of Cr, Ru and Os were tested too, unless a doubt says otherwise, but are taken as open shells only where all four functionals prefer that by 8 kJ/mol or more, since exact exchange favours it. Other singlet molecules are restricted and untested. r²SCAN has no exact exchange, and usually puts barriers too low. Spin–orbit coupling is left out, but for the levels of free O, OH and halogen atoms, which are from separate first-order PBE0 runs in our DFT code.", "CCSD(T)": "On restricted Hartree–Fock orbitals with a frozen core, in def2-TZVPP, plus MP2's change on going to def2-QZVPP. It isn't extrapolated to a complete basis. Transition metals' outer s and p shells, and the d shells of Ga to Br and In to I, are correlated in these valence bases with no counterpoise correction, which overbinds their saddles and complexes (by up to 26 kJ/mol, or 39%, in a few tests in MP2).", "thermal_terms": "Ideal gases at 1 bar, of rigid rotors with unscaled harmonic vibrations, each in one conformer. The entropy of modes under about 100 cm⁻¹ is damped by Grimme's formula. All the methods share these terms.", "rates": "Transition-state theory from the free reactants over each saddle, with Eckart's tunnelling. That is in series with their meeting, as hard spheres 5 Å across, and with the products' parting, by detailed balance with such a meeting (or for a single product, with its falling apart at kT/h). They're forward rates, in the limit of high pressure, with any complex in a steady state. An error of 10 kJ/mol changes one eightfold at 300 °C. The shared entropies' error can be tenfold too, and isn't in the spread."}, "known_errors": ["Against measurements on small molecules, ωB97M-V missed three of our five marks. Its reaction enthalpies are off by 7 kJ/mol on average (8%) in 27 cases with no transition metal, which passed, and by 20 (24%) in 14 with one, which missed. Its 16 rates of abstraction are off threefold on average, which passed. Its 12 other rates are off twentyfold, and their changes between like cases by 106%, which missed. The worst are its only two of transition metals: Ti(NMe2)4 with NH3 is ten million times too slow, for no known reason, and Fe(CO)4 with H2, which changes spin, 20,000 times too fast. Its 20 activation energies are off by 7 kJ/mol (42%), which missed. In that order CCSD(T), which lacks that Ti case, is off by 6%, 16%, elevenfold, eightfold and 21%. Four more cases have no calculated rate. Nearly all the rates are of silanes and germanes, and none is of Mo, W, Ru, Rh or Ir, nor of an exchange between centres, a silylation, an addition to an oxo or a transfer of O.", "In 47 random cases with a rate, most of them small, a separate search from other random starts gave one over ten times higher in 1 (2%), by 300,000 times, and over ten times lower in 2.", "DFT refines only the potential's lowest saddle for a stage, unless that fails. "], "molecules": {"W(CH3)4(NH2)2": {"spin": "singlet", "reacting_bonds": ["W–C 2.14 Å, order 1.08"], "charges_e": ["W +0.66"], "dipole_D": 1.79, "symmetry_number": 2}, "NH3": {"spin": "singlet", "reacting_bonds": ["H–N 1.01 Å, order 1.00"], "dipole_D": 1.7, "symmetry_number": 3}, "W(CH3)3(NH2)3": {"spin": "singlet", "reacting_bonds": ["W–N 2.00 Å, order 1.22"], "charges_e": ["W +0.65"], "dipole_D": 2.34, "symmetry_number": 1}, "CH4": {"spin": "singlet", "reacting_bonds": ["H–C 1.10 Å, order 1.00"], "dipole_D": 0.0, "symmetry_number": 12}}, "reaction_enthalpy_at_298_K_kJ_mol": {"ωB97M-V": -97.7, "PW6B95-D3(BJ)": -102.6, "PBE0-D3(BJ)": -97.6, "r²SCAN-D4": -105.5, "CCSD(T)": -104.2, "range": "7.9 kJ/mol, 8% of their mean size", "signs": "agree"}, "of_which_zero_point_kJ_mol": 1.7, "reaction_entropy_at_298_K_J_mol_K": -12.0, "ωB97M-V_reaction_free_energy_at_1_bar_kJ_mol": {"100 °C": -93.3, "200 °C": -92.1, "300 °C": -90.9, "400 °C": -89.6}, "paths": [{"whole_spin": "singlet", "tries": 208, "path": "The lowest found. A lower one may exist.", "stages": [{"saddle_between": "the reactants' complex and the products' complex, by descents on the potential, whose saddle is like this one", "imaginary_mode_cm-1": "1447i", "enthalpy_over_the_free_reactants_at_298_K_kJ_mol": {"ωB97M-V": 61.0, "PW6B95-D3(BJ)": 59.0, "PBE0-D3(BJ)": 54.6, "r²SCAN-D4": 48.4, "range": "12.6 kJ/mol, 23% of their mean size", "signs": "agree"}, "of_which_zero_point_kJ_mol": 3.1, "entropy_at_298_K_J_mol_K": -170.5, "parting": ["W–C 2.50 Å, order 0.53", "H–N 1.34 Å, order 0.37"], "forming": ["W–N 2.19 Å, order 0.70", "H–C 1.36 Å, order 0.50"], "other_bonds_between_the_two": ["W–H 2.06 Å, order 0.14"], "charge_on_the_first_reactants_atoms_e": -0.01, "structure_Å": "W 0.00 0.00 0.00; C 2.05 -0.07 0.87; H 2.64 0.83 0.63; H 2.07 -0.19 1.96; H 2.57 -0.93 0.42; C -0.93 -0.94 -1.75; H -1.26 -0.16 -2.46; H -1.82 -1.52 -1.46; H -0.25 -1.62 -2.29; C 0.38 2.28 0.94; H 0.51 2.55 -0.12; H 1.32 2.54 1.47; H -0.44 2.91 1.33; C 0.14 -2.11 0.41; H -0.88 -2.51 0.50; H 0.67 -2.31 1.35; H 0.65 -2.64 -0.41; N -1.81 0.77 0.08; H -2.16 1.44 0.74; H -2.46 0.65 -0.69; N 1.14 0.58 -1.48; H 0.88 0.47 -2.45; H 2.01 1.08 -1.38; N -0.38 0.02 2.15; H 0.21 -0.54 2.74; H -1.35 -0.10 2.39; H 0.03 1.20 1.67"}], "lowest_complexes_found": [{"what": "the reactants' complex", "enthalpy_over_the_free_reactants_at_298_K_kJ_mol": {"ωB97M-V": -41.4, "PW6B95-D3(BJ)": -37.0, "PBE0-D3(BJ)": -34.3, "r²SCAN-D4": -36.8, "range": "7.1 kJ/mol, 19% of their mean size", "signs": "agree"}, "entropy_at_298_K_J_mol_K": -162.6, "parting": ["W–C 2.23 Å, order 0.96", "H–N 1.01 Å, order 0.95"], "forming": ["W–N 2.33 Å, order 0.49", "H–C 2.38 Å, order 0.00"], "charge_on_the_first_reactants_atoms_e": -0.26}]}], "rates": {"°C": [100, 200, 300, 400], "log10_rate_constant_cm3_per_molecule_and_s": {"ωB97M-V": [-23.1, -21.4, -20.1, -19.2], "PW6B95-D3(BJ)": [-22.8, -21.1, -19.9, -19.0], "PBE0-D3(BJ)": [-22.2, -20.7, -19.5, -18.7], "r²SCAN-D4": [-21.4, -20.0, -19.0, -18.2], "range": [1.7, 1.4, 1.1, 1.0]}, "ωB97M-V_log10_chance_per_collision": [-13.8, -12.2, -11.0, -10.1], "ωB97M-V_limited_at_300_°C_by": "a saddle", "ωB97M-V_tunnelling_factor_at_the_highest_saddle": [5.1, 2.5, 1.8, 1.5]}, "run_times": ["search over shapes, conformers and spins, with the learned potential OrbMol-v2, 4 runs (4 to 23 atoms): 9 to 118 s each on 4 vCPUs (AMD EPYC, Intel Xeon).", "ωB97X-D3(BJ) relaxations and vibrations, and single points in four functionals, in PySCF, 2 runs (22 to 23 atoms): 1,951 to 3,396 s each on 8 vCPUs (AMD EPYC).", "ωB97X-D3(BJ) relaxations and vibrations, and single points in four functionals, in PySCF, 2 runs (4 to 5 atoms): 15 to 16 s each on 4 vCPUs (AMD EPYC).", "search for a reaction's path, with the learned potential OrbMol-v2, 2 runs (27 atoms): 692 to 886 s each on 16 vCPUs (Intel Xeon).", "ωB97X-D3(BJ) saddle search and vibrations, and single points in four functionals, in PySCF (27 atoms): 2,924 s on 8 vCPUs (AMD EPYC).", "ωB97X-D3(BJ) relaxation of a complex, its vibrations, and single points in four functionals, in PySCF (27 atoms): 3,233 s on 8 vCPUs (AMD EPYC).", "CCSD(T) in a triple-zeta basis, and MP2 in that and a quadruple-zeta one, in PySCF, 2 runs (22 to 23 atoms): 5,544 to 8,679 s each on 32 vCPUs (AMD EPYC).", "CCSD(T) in a triple-zeta basis, and MP2 in that and a quadruple-zeta one, in PySCF, 2 runs (4 to 5 atoms): 7 to 8 s each on 4 vCPUs (AMD EPYC)."]}